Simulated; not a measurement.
{"material": "P6₃/mmc Ta₃AlC₂(0001) on R-3 La₄Ti₃O₁₂(0001)", "family": "metals on semiconductors and insulators", "design": {"substrate": "La4Ti3O12", "film": "Ta3AlC2", "fit": 1}, "method": "One abrupt interface between two stoichiometric slabs in vacuum, at 0 K, with the film strained to the substrate. Indices are on the axes of each space group's standard setting. Each crystal was relaxed beforehand in r²SCAN+rVV10 in VASP. The learned potential PET-MAD ranked its faces and endings, and with D3 chose the arrangement, and but for magnetic metals and some other magnets set the film's thinning and inner displacements and each slab's far face, which DFT holds as they are. r²SCAN+rVV10 in our DFT code (PAW, 480 eV, dipole correction) relaxed up to 6 Å on each side of the interface, and the same atoms of each slab alone, for up to three pairs of endings. The values are those of the pair with the highest work of separation less the cost of its two cuts, which is the potential's less what the bare slabs gain in DFT. Band edges are those of the unstrained bulk crystals in HSE06, plus any spin–orbit shift from r²SCAN in VASP, lined up by the atoms' potentials in each slab's middle, and followed to the interface along any field there.", "check_against_measurements": {"summary": "The barriers were compared with published measurements on 249 pairs, whatever face was measured and with a pair's two barriers related by its measured gap, and were 0.45 eV off for electrons and 0.53 for holes (root mean square), with the largest misses on wide gaps. Their differences between two substrates under one metal beat predicting none, though for electrons only narrowly without the gaps of over 5 eV, but those between two metals on one substrate didn't: they were 0.44 eV off against 0.38, though 70% of those measured at 0.2 eV or more had the right sign. The works were compared with those of 62 pairs, mostly from liquid drops on ceramics or glass and then raised by 28% (the median by which the solid metals' calculated surface energies exceed their liquids' measured surface tensions), and were 0.76 J/m² too high on average, most of all on nitrides, SiC and diamond, and their differences were worse than predicting none (1.04 against 0.54 J/m²). The dipole is unchecked. Where two metals' barriers were calculated to differ by 0.65 eV or more, the measured difference was typically a third of that, so a ranking of metals is the calculation's, and may not hold in real contacts. The 25 electron barriers that were calculated at 0.6 eV or less, with 1.5 eV or more for holes, were 0.5 eV too low on average. About a fifth of the library was added after this comparison: most of its magnets, ordered alloys and semimetals, every crystal of over 24 atoms, and those with Pr, Nd or a noble gas. Eleven electron barriers with those metals, seven of them Cr's, were then 0.77 eV off, or 0.43 without Cr on BN, which was 2.2 eV too low. Three more were stopped unfinished.", "properties": {"electron barrier": {"bar": "missed, with an error in a change of substrate of 0.63 eV, against a bar of 0.40 and 1.31 for predicting no change", "least_change_taken_as_resolved": "0.65 eV"}, "hole barrier": {"bar": "missed, with an error in a change of substrate of 0.80 eV, against a bar of 0.40 and 1.71 for predicting no change", "least_change_taken_as_resolved": "0.8 eV"}}, "failed": {"a barrier's change between two metals on one substrate": "an error of 0.44 eV, against a bar of 0.40 and 0.38 for predicting no change", "work of separation": "an error in a change of 1.04 J/m², against a bar of 0.45 and 0.54 for predicting no change"}}, "known_limit": "Against measurements of liquid metals on crystals with a gap, this method's works of separation did worse than predicting no change. They are those of ideal, clean faces, and can be many times the measured ones, above all on diamond, SiC and nitrides. Our DFT code often warns that a k-mesh, which is shifted off Γ, lacks the crystal's symmetry. For 107 bulk crystals with that warning, the HSE06 gaps were within 0.1 eV of VASP's. Its effect on the slabs is untested.", "warnings": ["Nothing tests how far the two crystals would react in time, or whether this interface could be grown. Other faces, endings or oxygen contents can give very different values."], "caution": "Some of these results are doubtful; see the notes after them.", "substrate": {"formula": "La4Ti3O12", "space_group": "R-3", "lattice_lengths_A": [5.55, 5.55, 26.082], "face": "(0001)", "cells_in_the_ending": 1, "outer_planes_before_relaxing": "La, O₃ at 0.3 Å, Ti at 1.1 Å, LaO₃ at 2.4 Å", "on_the_relaxed_bare_face": "each element's outermost atom lies at a depth of 0.0 Å for La, 0.0 Å for O and 0.8 Å for Ti", "hse06_gap_eV": 4.5, "r2scan_rvv10_gap_without_spin_orbit_coupling_eV": 3.38, "spin_orbit_coupling_included": true, "bare_ionisation_energy_eV": 6.13, "bare_electron_affinity_eV": 1.64}, "film": {"formula": "Ta3AlC2", "space_group": "P6_3/mmc", "lattice_lengths_A": [3.081, 3.081, 19.154], "face": "(0001)", "cells_in_the_ending": 1, "outer_planes_before_relaxing": "Al, Ta at 2.2 Å", "on_the_relaxed_bare_face": "each element's outermost atom lies at a depth of 0.0 Å for Al, 2.2 Å for Ta and 3.4 Å for C", "note": "The lattice lengths are the unstrained crystal's, and the bare levels the strained film's.", "bare_work_function_eV": 4.28}, "fit": "3 cells of Ta₃AlC₂(0001) on 1 of La₄Ti₃O₁₂(0001), with [01-10] along [1-210], in 26.7 Å² and 93 atoms; the film is strained by +4.0% and +4.0% in the plane and −3.8% along its normal", "values": {"electron_barrier_eV": 0.3, "hole_barrier_eV": 4.2, "work_of_separation_J_per_m2": 2.24, "shortest_distance_across_A": 1.81, "interface_dipole_eV": 2.34}, "standard_errors": {"electron_barrier_eV": 0.2, "hole_barrier_eV": 0.2, "interface_dipole_eV": 0.2}, "definitions": {"electron_barrier_eV": "The substrate's conduction edge less the Fermi level.", "hole_barrier_eV": "The Fermi level less the substrate's valence edge.", "work_of_separation_J_per_m2": "The energy to part the interface into two relaxed slabs, with the film still strained.", "shortest_distance_across_A": "The shortest distance between an atom of the substrate and one of the film.", "interface_dipole_eV": "How far joining raises the film's levels against the substrate's, from where a common vacuum level puts them.", "standard_errors": "Rough allowances for tied endings, a field in a slab, charge in r²SCAN's bands or a semimetal's gap on the k-mesh. They aren't statistical, and leave out the method's own error."}, "search": ["the learned potential PET-MAD, with D3's dispersion, relaxed 32 placings of 2 pairs of endings, and has a work of separation of 2.06 J/m² for this one", "La₄Ti₃O₁₂ ends, before relaxing and in one cell of its face, in La, O₃ at 0.3 Å, Ti at 1.1 Å, LaO₃ at 2.4 Å", "Ta₃AlC₂ ends, before relaxing and in one cell of its face, in Al, Ta at 2.2 Å"], "other_endings": ["in the same DFT with Ta₃AlC₂ ending in Ta, C at 1.3 Å, Ta at 2.6 Å, which ranks 0.42 J/m² behind: electron barrier 0.37 eV, hole barrier 4.13 eV, dipole +2.93 eV and work of separation 1.78 J/m², with a bare work function of 4.94 eV for Ta₃AlC₂ and Ta–O nearest across (its joined cell's furthest atom, of La, moved 0.50 Å; less sure, for charge in r²SCAN's own bands)"], "bonding": "shortest distance across 1.81 Å (Al–O, the film's atom first); contacts within 1.17 times their covalent radii and 0.7 Å of both atoms' shortest: Al–O 11.2 per nm² at 1.81 Å", "structure": {"cell_A": [[5.55, 0.0, 0.0], [-2.775, 4.806, 0.0], [0.0, 0.0, 56.0]], "symbols": "La O O O Ti La O O O Ti O O O La Ti O O O La La O O O Ti La O O O Ti O O O La Ti O O O La La O O O Ti La O O O Ti O O O La Ti O O O La Ta C Ta C Ta Al Ta C Ta C Ta Al Ta C Ta C Ta Al Ta C Ta C Ta Al Ta C Ta C Ta Al Ta C Ta C Ta Al", "substrate_atoms": 57, "positions_from_the_learned_potential_A": [[-0.0, 3.21, 7.05], [3.93, 0.42, 7.08], [1.17, 1.2, 7.08], [3.22, 3.19, 7.08], [2.77, 1.6, 7.86], [5.55, 0.0, 8.99], [1.53, 2.73, 9.2], [-1.19, 2.11, 9.2], [-0.36, 4.77, 9.19], [0.0, 3.2, 10.33], [-1.54, 3.71, 11.39], [1.22, 4.29, 11.38], [0.34, 1.61, 11.39], [2.77, 1.6, 11.49], [2.77, 4.81, 12.67], [4.31, 1.14, 13.49], [1.6, 0.5, 13.49], [2.41, 3.17, 13.49], [0.0, 3.2, 13.79], [2.77, 1.6, 15.49], [-1.54, 3.67, 15.79], [1.17, 4.3, 15.79], [0.37, 1.64, 15.79], [0.0, 0.0, 16.6], [-0.0, 3.2, 17.79], [4.32, 1.08, 17.9], [1.55, 0.52, 17.9], [2.45, 3.2, 17.9], [2.77, 1.6, 18.98], [1.23, 2.12, 20.06], [4.0, 2.68, 20.06], [3.1, 0.0, 20.06], [0.0, 0.0, 20.18], [-0.0, 3.2, 21.36], [-1.24, 4.34, 22.18], [1.6, 3.71, 22.18], [-0.37, 1.57, 22.18], [2.77, 1.6, 22.48], [-2.77, 4.81, 24.18], [1.24, 2.07, 24.48], [3.95, 2.7, 24.48], [3.14, 0.04, 24.48], [0.0, 3.2, 25.3], [2.78, 1.6, 26.38], [-1.2, 4.25, 26.65], [1.52, 3.72, 26.64], [-0.31, 1.63, 26.64], [-2.77, 4.81, 27.64], [4.02, 0.53, 28.83], [1.23, 1.06, 28.83], [3.08, 3.21, 28.83], [0.0, 3.2, 28.81], [2.78, 1.6, 29.93], [1.58, 2.68, 31.05], [4.32, 2.1, 31.04], [2.45, 0.01, 31.04], [-2.77, 4.8, 30.89], [2.82, 1.59, 48.95], [0.97, 4.79, 47.79], [-0.88, 1.59, 46.51], [2.82, 1.59, 45.22], [0.97, 4.79, 44.07], [-0.88, 1.59, 41.91], [0.97, 4.79, 39.75], [2.82, 1.58, 38.58], [-0.87, 1.57, 37.3], [1.02, 4.79, 36.02], [2.81, 1.58, 34.95], [-1.25, 2.2, 32.87], [0.04, 3.19, 48.95], [0.97, 1.59, 47.79], [1.9, 3.19, 46.51], [0.05, 3.19, 45.22], [0.97, 1.59, 44.07], [1.9, 3.19, 41.91], [0.97, 1.59, 39.75], [0.04, 3.19, 38.58], [1.9, 3.2, 37.31], [0.94, 1.54, 36.02], [0.04, 3.19, 34.96], [1.53, 2.62, 32.88], [-2.73, 4.79, 48.95], [-1.81, 3.19, 47.79], [-0.88, 4.79, 46.51], [-2.73, 4.79, 45.22], [-1.81, 3.19, 44.07], [-0.88, 4.79, 41.91], [-1.81, 3.19, 39.75], [-2.73, 4.79, 38.58], [-0.9, 4.79, 37.31], [-1.83, 3.23, 36.02], [-2.72, 4.78, 34.63], [-0.27, 4.79, 32.87]], "relaxed_positions_A": [[0.0, 3.21, 7.05], [3.93, 0.42, 7.08], [1.17, 1.2, 7.08], [3.22, 3.19, 7.08], [2.77, 1.6, 7.86], [5.55, 0.0, 8.99], [1.53, 2.73, 9.2], [-1.19, 2.11, 9.2], [-0.36, 4.77, 9.19], [0.0, 3.2, 10.33], [-1.54, 3.71, 11.39], [1.22, 4.29, 11.38], [0.34, 1.61, 11.39], [2.77, 1.6, 11.49], [2.77, 4.81, 12.67], [4.31, 1.14, 13.49], [1.6, 0.5, 13.49], [2.41, 3.17, 13.49], [0.0, 3.2, 13.79], [2.77, 1.6, 15.49], [-1.54, 3.67, 15.79], [1.17, 4.3, 15.79], [0.37, 1.64, 15.79], [0.0, 0.0, 16.6], [0.0, 3.2, 17.79], [4.32, 1.08, 17.9], [1.55, 0.52, 17.9], [2.45, 3.2, 17.9], [2.77, 1.6, 18.98], [1.23, 2.12, 20.06], [4.0, 2.68, 20.06], [3.1, 0.0, 20.06], [0.0, 0.0, 20.18], [0.0, 3.2, 21.36], [-1.24, 4.34, 22.18], [1.6, 3.71, 22.18], [-0.37, 1.57, 22.18], [2.77, 1.6, 22.48], [-2.77, 4.81, 24.18], [1.24, 2.07, 24.48], [3.95, 2.7, 24.48], [3.14, 0.04, 24.48], [0.0, 3.2, 25.3], [2.77, 1.6, 26.41], [-1.2, 4.26, 26.63], [1.52, 3.71, 26.63], [-0.32, 1.63, 26.63], [-2.77, 4.81, 27.65], [4.01, 0.54, 28.84], [1.24, 1.07, 28.84], [3.08, 3.2, 28.84], [0.0, 3.21, 28.77], [2.78, 1.6, 29.97], [1.59, 2.72, 31.11], [4.33, 2.07, 31.11], [2.4, 0.02, 31.11], [-2.78, 4.81, 30.81], [2.78, 1.6, 49.09], [0.93, 4.81, 47.93], [-0.92, 1.6, 46.65], [2.78, 1.6, 45.36], [0.93, 4.81, 44.22], [-0.92, 1.6, 42.05], [0.93, 4.81, 39.89], [2.78, 1.6, 38.72], [-0.91, 1.58, 37.43], [0.97, 4.8, 36.15], [2.78, 1.6, 35.0], [-1.2, 2.09, 32.91], [0.0, 3.21, 49.09], [0.93, 1.61, 47.93], [1.86, 3.21, 46.65], [0.01, 3.2, 45.36], [0.93, 1.6, 44.22], [1.86, 3.2, 42.05], [0.93, 1.6, 39.89], [0.0, 3.2, 38.72], [1.86, 3.22, 37.43], [0.91, 1.57, 36.15], [-0.0, 3.2, 35.0], [1.57, 2.73, 32.92], [-2.77, 4.81, 49.09], [-1.85, 3.21, 47.93], [-0.92, 4.81, 46.65], [-2.77, 4.81, 45.36], [-1.85, 3.2, 44.22], [-0.92, 4.81, 42.05], [-1.85, 3.2, 39.89], [-2.77, 4.8, 38.72], [-0.94, 4.8, 37.43], [-1.87, 3.24, 36.15], [-2.77, 4.81, 34.74], [-0.37, 4.8, 32.91]], "largest_force_eV_per_A": 0.061}, "notes_on_the_results": {"warnings": ["The Fermi level has reached r²SCAN's own conduction band, whose carriers hold it back, so the barriers are less sure. The edges are read just behind the relaxed atoms."]}, "run_times": ["structure search with the learned potential PET-MAD and D3 (93 atoms): 208 s on 16 vCPUs (AMD EPYC).", "r²SCAN+rVV10 potentials and edges of a bulk crystal in our DFT code (19 atoms): 8 s on 16 vCPUs (AMD EPYC).", "HSE06 band edges of a bulk crystal in our DFT code (19 atoms): 15 s on 60 vCPUs (AMD EPYC).", "r²SCAN+rVV10 relaxation of a slab in our DFT code, 5 runs (36 to 93 atoms): 41 to 472 s each on 16 vCPUs (AMD EPYC, Intel Xeon).", "r²SCAN+rVV10 single point of a slab in our DFT code, 5 runs (36 to 93 atoms): 33 to 328 s each on 16 vCPUs (AMD EPYC)."]}